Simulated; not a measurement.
{"formula": "Ca2Ta2O7", "space_group": "Cmc2_1", "property": "phonon spectrum", "method": {"name": "harmonic phonons by finite displacements in r²SCAN", "program": "Our DFT code for the forces and phonopy 4.13 for the interpolation, with our own scripts for the force constants and sums", "known_error": "In our tests of r²SCAN, 11 of 136 crystals with a measured structure had an imaginary mode, and in 7 crystals whose lowest mode was at 20i to 73i cm⁻¹, VASP's lay within 9 cm⁻¹ of it."}, "notes": ["The force constants are from frozen waves at 6 distinct wavevectors, on a superlattice that is at least 7 Å across.", "The LO–TO splitting is from Born charges and ε∞ found by perturbation theory in our DFT code with r²SCAN.", "The optical frequencies at Γ are without the shift of the longitudinal modes.", "The zone's boundary is listed only where a wave doubles the cell.", "The dispersion's lines are in the reciprocal axes of the conventional cell, and run from Γ up to the wave that doubles the primitive cell. A point with * is interpolated, which is least sure for the lowest branches, and can make a real mode imaginary. At ζ = 0 the longitudinal modes have their shift for that direction. On a superlattice under 10 Å across, a low mode with * can be off by half or more, as one was in our test of HfVGe.", "A negative frequency is an imaginary one.", "Wavevectors q are in the reciprocal axes of the conventional cell. After ≡ comes the shortest equivalent one.", "The values leave out spin–orbit coupling.", "The remaining notes are on the crystal's structure and ground state.", "In a wide-gap oxide of Ti, V, Nb, Ta, Mo or W, the gap in r²SCAN is typically 0 to 15% below the measured edge of absorption, by our tests."], "caution": "Some of these results are doubtful; see the notes after them.", "structure": {"cell": {"a": 3.902, "b": 26.639, "c": 5.546}, "sites": [["Ca", "4a", 0, 0.0557, 0], ["Ca", "4a", 0, 0.2164, 0.4353], ["Ta", "4a", 0, 0.34, 0.4627], ["Ta", "4a", 0, 0.4458, 0.9771], ["O", "4a", 0, 0.0443, 0.4724], ["O", "4a", 0, 0.148, 0.9757], ["O", "4a", 0, 0.2864, 0.6836], ["O", "4a", 0, 0.2981, 0.194], ["O", "4a", 0, 0.3906, 0.766], ["O", "4a", 0, 0.4104, 0.2812], ["O", "4a", 0, 0.488, 0.6679]], "relaxed_in": "r²SCAN", "starting_structure": "a guess, made by putting other elements into another crystal's structure, and relaxing or resizing it with learned potentials"}, "values": {"has_imaginary_modes": true, "most_imaginary_frequency_cm-1": -123, "most_imaginary_at": "q = (1/2, 1/2, 0)", "highest_frequency_cm-1": 938, "optical_frequencies_at_gamma_cm-1": [55, 64, 68, 72, 75, 85, 93, 111, 112, 131, 131, 147, 151, 155, 161, 173, 173, 175, 179, 193, 210, 211, 220, 225, 233, 241, 244, 262, 263, 271, 272, 274, 286, 292, 298, 304, 311, 330, 338, 339, 343, 354, 367, 368, 376, 438, 454, 454, 478, 588, 594, 594, 611, 613, 630, 651, 654, 673, 695, 812, 821, 872, 877], "highest_longitudinal_frequency_at_gamma_cm-1": 883, "frequencies_at_zone_boundary_cm-1": {"q = (1/2, 1/2, 0)": [-123, -89, 41, 54, 81, 99, 107, 112, 117, 125, 130, 149, 150, 157, 162, 163, 176, 180, 184, 186, 194, 206, 212, 219, 221, 222, 225, 232, 241, 256, 260, 264, 264, 287, 287, 293, 295, 316, 323, 330, 374, 384, 388, 402, 402, 439, 443, 449, 456, 457, 460, 489, 544, 568, 604, 614, 658, 660, 687, 687, 714, 714, 903, 903, 932, 938], "q = (1/2, 1/2, 1/2)": [-88, -88, 65, 65, 96, 96, 112, 112, 118, 118, 128, 128, 140, 140, 158, 158, 172, 172, 189, 189, 200, 200, 219, 219, 225, 225, 247, 247, 254, 254, 271, 271, 297, 297, 313, 313, 334, 334, 353, 353, 382, 382, 401, 401, 409, 409, 420, 420, 438, 438, 484, 484, 534, 534, 632, 632, 671, 671, 673, 673, 721, 721, 905, 905, 928, 928], "q = (1, 0, 0) ≡ (0, 1, 0)": [25, 36, 42, 48, 56, 58, 82, 85, 85, 93, 95, 120, 128, 131, 146, 152, 153, 170, 171, 176, 177, 184, 190, 211, 218, 227, 235, 239, 243, 249, 254, 262, 270, 270, 278, 287, 287, 300, 306, 313, 329, 345, 347, 353, 362, 373, 374, 424, 446, 447, 479, 484, 593, 593, 594, 599, 630, 639, 654, 668, 696, 777, 823, 827, 872, 883], "q = (1, 0, 1/2) ≡ (0, 1, 1/2)": [74, 74, 75, 75, 88, 88, 88, 88, 112, 112, 140, 140, 143, 143, 145, 145, 166, 166, 167, 167, 200, 200, 216, 216, 217, 217, 230, 230, 253, 253, 269, 269, 277, 277, 294, 294, 313, 313, 321, 321, 327, 327, 345, 345, 358, 358, 398, 398, 424, 424, 462, 462, 568, 568, 595, 595, 642, 642, 650, 650, 762, 762, 829, 829, 864, 864], "q = (0, 0, 1/2)": [74, 74, 74, 74, 88, 88, 88, 88, 114, 114, 135, 135, 140, 140, 153, 153, 166, 166, 167, 167, 200, 200, 213, 213, 217, 217, 233, 233, 252, 252, 276, 276, 279, 279, 284, 284, 310, 310, 325, 325, 326, 326, 343, 343, 361, 361, 396, 396, 424, 424, 462, 462, 565, 565, 595, 595, 642, 642, 653, 653, 762, 762, 829, 829, 864, 864]}, "dispersion_cm-1": {"(ζ, 0, 0)": {"ζ = 0": [0, 0, 0, 55, 64, 68, 72, 75, 85, 93, 111, 112, 131, 133, 147, 151, 155, 161, 173, 175, 176, 179, 193, 210, 220, 225, 233, 241, 244, 261, 262, 263, 271, 272, 286, 286, 297, 304, 311, 330, 338, 338, 343, 354, 367, 368, 376, 438, 438, 454, 454, 478, 588, 594, 611, 613, 618, 630, 651, 673, 695, 812, 821, 849, 872, 877], "ζ = 1/2*": [-123, -89, 41, 53, 83, 99, 106, 109, 119, 127, 130, 144, 155, 156, 162, 163, 176, 182, 183, 185, 195, 206, 213, 214, 221, 223, 231, 231, 240, 257, 258, 261, 270, 286, 287, 293, 295, 316, 324, 330, 374, 384, 389, 401, 402, 439, 442, 449, 456, 457, 460, 489, 544, 568, 605, 614, 658, 660, 687, 687, 714, 714, 903, 903, 932, 938], "ζ = 1": [25, 36, 42, 48, 56, 58, 82, 85, 85, 93, 95, 120, 128, 131, 146, 152, 153, 170, 171, 176, 177, 184, 190, 211, 218, 227, 235, 239, 243, 249, 254, 262, 270, 270, 278, 287, 287, 300, 306, 313, 329, 345, 347, 353, 362, 373, 374, 424, 446, 447, 479, 484, 593, 593, 594, 599, 630, 639, 654, 668, 696, 777, 823, 827, 872, 883]}, "(0, ζ, 0)": {"ζ = 0": [0, 0, 0, 55, 64, 68, 72, 75, 93, 93, 112, 117, 131, 131, 147, 151, 155, 168, 173, 175, 175, 179, 193, 211, 220, 225, 233, 235, 243, 244, 262, 263, 271, 272, 274, 286, 292, 300, 304, 311, 338, 339, 343, 354, 367, 368, 376, 426, 438, 454, 477, 485, 588, 594, 594, 611, 630, 630, 654, 673, 695, 778, 821, 829, 872, 883], "ζ = 1/2*": [16, 21, 29, 55, 59, 60, 78, 79, 93, 93, 100, 123, 127, 131, 146, 152, 154, 169, 172, 176, 177, 181, 192, 211, 219, 226, 234, 238, 244, 245, 257, 263, 270, 272, 278, 284, 292, 297, 309, 310, 332, 344, 344, 353, 364, 371, 375, 425, 441, 452, 478, 485, 589, 593, 594, 606, 630, 635, 654, 671, 696, 777, 822, 828, 872, 883], "ζ = 1": [25, 36, 42, 48, 56, 58, 82, 85, 85, 93, 95, 120, 128, 131, 146, 152, 153, 170, 171, 176, 177, 184, 190, 211, 218, 227, 235, 239, 243, 249, 254, 262, 270, 270, 278, 287, 287, 300, 306, 313, 329, 345, 347, 353, 362, 373, 374, 424, 446, 447, 479, 484, 593, 593, 594, 599, 630, 639, 654, 668, 696, 777, 823, 827, 872, 883]}, "(0, 0, ζ)": {"ζ = 0": [0, 0, 0, 64, 68, 72, 75, 85, 93, 111, 112, 119, 131, 131, 151, 155, 161, 173, 173, 175, 179, 186, 197, 210, 211, 225, 227, 241, 244, 251, 262, 269, 272, 274, 286, 292, 297, 301, 311, 330, 338, 339, 341, 354, 357, 367, 376, 386, 449, 454, 457, 478, 594, 594, 607, 613, 630, 651, 654, 671, 695, 788, 812, 834, 873, 877], "ζ = 1/4*": [49, 52, 71, 73, 75, 78, 88, 94, 99, 111, 119, 124, 132, 144, 153, 154, 164, 166, 171, 171, 179, 193, 204, 211, 218, 220, 233, 246, 251, 257, 263, 264, 273, 274, 289, 297, 297, 299, 312, 329, 333, 342, 350, 353, 359, 361, 373, 393, 434, 444, 453, 474, 585, 585, 594, 594, 633, 651, 655, 665, 717, 786, 824, 827, 871, 872], "ζ = 1/2": [74, 74, 74, 74, 88, 88, 88, 88, 114, 114, 135, 135, 140, 140, 153, 153, 166, 166, 167, 167, 200, 200, 213, 213, 217, 217, 233, 233, 252, 252, 276, 276, 279, 279, 284, 284, 310, 310, 325, 325, 326, 326, 343, 343, 361, 361, 396, 396, 424, 424, 462, 462, 565, 565, 595, 595, 642, 642, 653, 653, 762, 762, 829, 829, 864, 864]}}, "density_of_states": {"bin_width_cm-1": 50, "percent_of_modes": [1, 8, 11, 11, 12, 11, 7, 6, 6, 4, 1, 3, 4, 5, 2, 1, 1, 3, 2], "percent_imaginary": 1.0}, "mean_frequency_cm-1": null, "zero_point_energy_meV_per_atom": null, "vibrational_entropy_J_per_K_mol_atoms": null, "isochoric_heat_capacity_J_per_K_mol_atoms": null}, "ground_state": {"method": "r²SCAN", "program": "our DFT code", "energy_above_hull_meV_per_atom": 20, "magnetic_order": "none"}, "notes_on_the_results": {"notes": ["There are imaginary modes at 2 of the 6 wavevectors that were calculated. The lowest calculated mode is 123i cm⁻¹ at q = (1/2, 1/2, 0). It has 93% of its kinetic energy on O. O moves furthest. So the crystal would distort at 0 K, unless zero-point motion prevents it. Heat can make such a structure stable, which harmonic phonons can't show.", "The sums over the modes don't count as values, since they need every mode to be real. With every imaginary mode, which is 1.0% of all, taken as a real one of the same size, the sums over the zone give a mean frequency of 341 cm⁻¹, a zero-point energy of 63.4 meV per atom, and at 298 K an entropy of 21.6 and a heat capacity of 19.5 J/(K·mol of atoms). The lowest gap in the spectrum runs from 489 to 532 cm⁻¹.", "The remaining notes are on the crystal's structure and ground state.", "The crystal lies 20 meV per atom above another structure of this formula, one built by analogy with a form of Ca₂Nb₂O₇, in space group P2_1."]}, "run_times": {"this_property": ["Our DFT code, r²SCAN single point (22 atoms, 48 k-points): 22 s on 4 vCPUs (AMD EPYC).", "Our DFT code, r²SCAN single point, 176 runs: from 7 s (22 atoms, 48 k-points) to 27 s (44 atoms, 24 k-points) on 16 vCPUs (AMD EPYC), summing to 51 min.", "Our DFT code, r²SCAN DFPT permittivity and Born charges with their ground state (22 atoms, 40 k-points, further k-points of its own for the field's response): 34 s on 16 vCPUs (AMD EPYC).", "phonopy, phonon spectrum and thermal properties from given force constants (22 atoms): 7 s on 4 vCPUs (AMD EPYC).", "phonopy, phonon density of states from given force constants (22 atoms): 3 s on 4 vCPUs (AMD EPYC).", "phonopy, phonon dispersion from given force constants (22 atoms): 2 s on 4 vCPUs (AMD EPYC).", "Together these used 14 vCPU-hours."]}}